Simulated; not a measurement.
{"formula": "Sr4IrZn", "space_group": "C2/c", "property": "plasma frequency and Fermi velocity", "method": {"name": "r²SCAN", "program": "The DFT code and BoltzTraP2 26.3.1", "known_error": "In our tests on 28 metals, its plasma frequencies missed the measured ones by 13% in the median and were mostly too high, most of all in the magnets Fe and FeSn, at 1.7 and 2.6 times the measured."}, "notes": ["BoltzTraP2 interpolated the bands from 1048 irreducible k-points. The sums over the Fermi surface are at 300 K, without spin–orbit coupling. The plasma frequency is Drude's, unscreened. All electrons are taken to have one mean free path λ, which isn't calculated. Correlations that make electrons heavier are left out."], "structure": {"cell": {"a": 9.885, "b": 14.449, "c": 6.907, "beta": 121.22}, "sites": [["Sr", "8f", 0.1143, 0.1676, 0.0833], ["Sr", "8f", 0.2143, 0.4372, 0.2906], ["Ir", "4e", 0, 0.0005, 0.25], ["Zn", "4e", 0, 0.6358, 0.25]], "relaxed_in": "r²SCAN", "starting_structure": "a guess, made by putting other elements into a known structure and scaling its cell"}, "values": {"plasma_frequency_eV": 2.32, "rms_fermi_velocity_1e5_m_per_s": 3.44, "resistivity_times_mean_free_path_1e-16_ohm_m2": 33.6, "lowest_plasma_frequency_eV": 1.81, "highest_plasma_frequency_eV": 2.81, "resistivity_times_mean_free_path_along_best_axis_1e-16_ohm_m2": 24.0, "resistivity_times_mean_free_path_along_worst_axis_1e-16_ohm_m2": 52.6}, "ground_state": {"method": "r²SCAN", "program": "dft", "energy_above_hull_meV_per_atom": 86, "magnetic_order": "none"}, "notes_on_the_results": {"notes": ["The plasma frequency is 2.81 eV at 21° from [101], 2.22 at 2° from [10−1] and 1.81 along b, with a root mean square of 2.32. On their own k-mesh, these sums have 0.61 states per eV and atom at the Fermi level.", "The resistivity times λ is 24.0 × 10⁻¹⁶ Ω m² at 23° from the normal to the ab plane, 34.9 along [10−1] and 52.6 along b, with a harmonic mean of 33.6."]}, "run_times": {"this_property": ["r²SCAN single point with band energies, 7 runs (12 atoms, 120 k-points): from 17 s (bands at 63 k-points) to 54 s (bands at 1,048 k-points) on 16 vCPUs (AMD EPYC), summing to 3.6 min.", "BoltzTraP2, band interpolation and Boltzmann transport, 4 runs (12 atoms, 8 bands): from 2 s (63 irreducible k-points) to 6 s (1,048 irreducible k-points) on 4 vCPUs (AMD EPYC), summing to 13 s.", "Together these used 58 vCPU-minutes."]}}